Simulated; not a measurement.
{"formula": "Gd6IrO12", "space_group": "R-3", "property": "magnetic ordering temperature, exchange couplings and magnons", "method": {"name": "r²SCAN fit to collinear orders' energies, with a classical Monte Carlo", "program": "The DFT code and UppASD 6.0.2", "known_error": "On insulators in our tests, it came within a quarter of the measured ordering temperature for 8 of 17, and was mostly too high."}, "notes": ["The couplings are from the energies of collinear orders, with the relaxed crystal held. 25 runs were made, in cells of up to 38 atoms. The k-meshes have 24 to 54 points.", "The magnons are from linear spin-wave theory without anisotropy.", "The Curie–Weiss temperature is much rougher than an ordering temperature, and can have the wrong sign where couplings compete.", "A coupling's neighbours are the number of such pairs that an atom of its first site has, on average.", "The values leave out spin–orbit coupling.", "The remaining notes are on the crystal's structure and ground state.", "With spin–orbit coupling a gap in r²SCAN is usually too narrow, so it needn't be nearer the real one than the gap without.", "The magnetic orders were compared without spin–orbit coupling, which is strong on Ir, and can change which is lowest.", "r²SCAN can choose the wrong magnetic order, or give one to a crystal that really has none."], "caution": "Some of these results are doubtful; see the notes after them.", "values": {"neel_temperature_K": 34, "mean_field_temperature_K": 57, "curie_weiss_temperature_K": -29, "model_keeps_the_order": true, "magnon_bandwidth_meV": 23, "fastest_magnon_speed_km_per_s": 1.1, "slowest_magnon_speed_km_per_s": 0.66, "mean_spins_with_what_they_induce_μB": {"Gd": 7.0, "Ir": 3.0}, "chief_couplings": [{"pair": "Gd–Gd", "distance_Å": 3.61, "neighbours": 2, "spins": "opposed", "J_meV": -1.03}, {"pair": "Gd–Gd", "distance_Å": 3.65, "neighbours": 1, "spins": "parallel", "J_meV": -1.24}, {"pair": "Gd–Gd", "distance_Å": 3.65, "neighbours": 4, "spins": "half opposed", "J_meV": -0.7}, {"pair": "Gd–Gd", "distance_Å": 4.05, "neighbours": 2, "spins": "parallel", "J_meV": -0.23}, {"pair": "Gd–Ir", "distance_Å": 3.62, "neighbours": 1, "spins": "parallel", "J_meV": 2.25}, {"pair": "Gd–Ir", "distance_Å": 4.1, "neighbours": 1, "spins": "opposed", "J_meV": -3.19}, {"pair": "Gd–Ir", "distance_Å": 5.11, "neighbours": 1, "spins": "opposed", "J_meV": -0.21}, {"pair": "Gd–Ir", "distance_Å": 6.52, "neighbours": 1, "spins": "opposed", "J_meV": -0.21}]}, "structure": {"cell": {"a": 9.893, "c": 9.472}, "sites": [["Gd", "18f", 0.0446, 0.2557, 0.645], ["Ir", "3a", 0, 0, 0], ["O", "18f", 0.0345, 0.2248, 0.402], ["O", "18f", 0.0417, 0.1838, 0.8906]], "relaxed_in": "r²SCAN", "starting_structure": "a guess, made by putting other elements into another crystal's structure, and relaxing or resizing it with learned potentials"}, "ground_state": {"method": "r²SCAN", "program": "dft", "energy_above_hull_meV_per_atom": 0, "magnetic_order": "antiferromagnetic"}, "notes_on_the_results": {"notes": ["They are fitted to E = −Σ J e·e over pairs of unit vectors, so a positive J favours parallel spins. There are 16 couplings, out to 6.5 Å, which take in those of longer bonds. Of the couplings, 7 are too small to tell from none, and taken as none. The fit misses the energies by 0.15 meV per spin, where those energies span 9.8 meV per spin. With only 7 of the couplings it misses by 0.23, so the others may be standing in for something else, and the results are rough.", "All of one atom's couplings add up to: Gd +6.39, Ir +35.2 meV. In such a sum each counts as positive where it favours this order. In the model, parallel spins lie 9.2 meV per spin above this order, with the structure held.", "In the model this order is stable against every small turn, so no spiral, canting or other order lies lower.", "With the same couplings, quantum spins that all had one S would have mean-field and Curie–Weiss temperatures (S + 1)/S times as large as these classical ones. But the model's moments differ in size, and if the real spins do too, no such factor holds.", "The remaining notes are on the crystal's structure and ground state.", "The ground state's band edges weren't searched for again with spin–orbit coupling, so its gap with that may be too wide.", "Without a U, the gap in r²SCAN of a compound with moments on an open d shell can be several times too narrow."]}, "run_times": {"this_property": ["r²SCAN single point, 22 runs (spin-polarised): from 22 s (19 atoms, 54 k-points) to 2.0 min (38 atoms, 24 k-points) on 16 vCPUs, summing to 20 min.", "r²SCAN single point, 3 runs (19 atoms, 54 k-points, spin-polarised): 27 to 48 s each on 4 vCPUs (AMD EPYC), summing to 1.7 min.", "UppASD, classical Heisenberg Monte Carlo temperature scan with the model's ground state and spin waves (14 spins and 102 couplings per cell, supercells of some thousands of spins): 19 s on 16 vCPUs (Intel Xeon).", "Together these used 5.5 vCPU-hours."]}}